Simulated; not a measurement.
{"series": "Adsorption of MoCl5 on bixbyite In₂O₃(111)", "what_changes": "how the surface is ended", "about": "These values are gathered from the members' own records, and the series may have further members that aren't given here. A pair of members is compared in the methods that have both. The methods disagree on it if two put it in opposite orders, each by more than any stated margin, and it's otherwise too close to tell if one is within that margin. Signs are counted likewise. A percentage is null where the mean size is within the margin. Agreement between methods doesn't show that they're right.", "quantities": [{"quantity": "adsorption energy, in eV", "methods_and_checks": ["Plane-wave PAW DFT, with one adsorbate in a periodic slab's cell. A learned potential proposed the poses, r²SCAN+rVV10 relaxed the best, and the other functionals took its lowest structure, which they relaxed again on metals and left as it was elsewhere, so another form may be lower in them. Each value is for the lowest structure found in which the adsorbate stays whole, counted from the clean slab and the free adsorbate, and is negative for binding. A member that reacted in every start, or in effect in its lowest structure, is missing. Reactions weren't searched for and no barrier was calculated, so a member with no remark on a lower product may be only metastable too. Members can also differ in their cell, as each one's coverage shows, and unlike surfaces in their slab's thickness and in how fully they're ended."], "members": [{"member": "bare bixbyite In₂O₃(111)", "note": "0.6 per nm²; Mo bonded to the surface's O at 1.80 Å, with 1 Mo–Cl bond much stretched, with 1 In–O bond of the slab opened; the search also met a lower product of a reaction, at -5.82 eV in r²SCAN+rVV10; its class is unchecked against measurements; its own record has a doubt", "r²SCAN+rVV10": -3.13, "rev-vdW-DF2": -2.51, "RPBE-D3": -2.54, "HSE06-D3": -3.43, "ωB97M-V": -3.39}, {"member": "fluorinated bixbyite In₂O₃(111), with 3.4 bridging F per nm²", "note": "0.6 per nm²; Mo bonded to the surface's O at 1.82 Å, with 1 In–F and 1 In–O bonds of the slab opened; the search also met a lower product of a reaction, at -3.75 eV in r²SCAN+rVV10; its class is unchecked against measurements", "r²SCAN+rVV10": -2.39, "rev-vdW-DF2": -1.77, "RPBE-D3": -1.61, "HSE06-D3": -2.44, "ωB97M-V": -2.5}, {"member": "hydroxylated bixbyite In₂O₃(111), with 3.4 bridging OH per nm²", "note": "0.6 per nm²; Mo bonded to the surface's O at 1.73 Å, with 1 Mo–Cl bond much stretched, with 1 In–O and 1 O–H bonds of the slab opened; the search also met a lower product of a reaction, at -4.29 eV in r²SCAN+rVV10; its class is unchecked against measurements; its own record has a doubt", "r²SCAN+rVV10": -3.7, "rev-vdW-DF2": -3.05, "RPBE-D3": -3.08, "HSE06-D3": -4.02, "ωB97M-V": -3.97}], "agreement": {"margin": 0.05, "all methods": {"on_each_member's_sign": {"agree": 3, "disagree": 0}, "on_each_pair's_order": {"agree": 3, "disagree": 0}}, "rev-vdW-DF2 against r²SCAN+rVV10": {"on_each_member's_sign": {"agree": 3, "disagree": 0}, "on_each_pair's_order": {"agree": 3, "disagree": 0}, "mean_difference": 0.63, "mean_absolute_difference_as_percent_of_the_mean_size": 20.5, "mean_absolute_difference_in_changes_between_members_as_percent_of_their_mean_size": 2.3}, "RPBE-D3 against r²SCAN+rVV10": {"on_each_member's_sign": {"agree": 3, "disagree": 0}, "on_each_pair's_order": {"agree": 3, "disagree": 0}, "mean_difference": 0.663, "mean_absolute_difference_as_percent_of_the_mean_size": 21.6, "mean_absolute_difference_in_changes_between_members_as_percent_of_their_mean_size": 14.5}, "HSE06-D3 against r²SCAN+rVV10": {"on_each_member's_sign": {"agree": 3, "disagree": 0}, "on_each_pair's_order": {"agree": 3, "disagree": 0}, "mean_difference": -0.223, "mean_absolute_difference_as_percent_of_the_mean_size": 7.3, "mean_absolute_difference_in_changes_between_members_as_percent_of_their_mean_size": 20.6}, "ωB97M-V against r²SCAN+rVV10": {"on_each_member's_sign": {"agree": 3, "disagree": 0}, "on_each_pair's_order": {"agree": 3, "disagree": 0}, "mean_difference": -0.213, "mean_absolute_difference_as_percent_of_the_mean_size": 6.9, "mean_absolute_difference_in_changes_between_members_as_percent_of_their_mean_size": 12.2}}}]}